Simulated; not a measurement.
{"material": "Pm-3m MgPd(100) on P2₁/c NdSe₂(100)", "family": "metals on semiconductors and insulators", "design": {"substrate": "NdSe2", "film": "MgPd", "fit": 1}, "method": "One abrupt interface between two stoichiometric slabs in vacuum, at 0 K, with the film strained to the substrate. Indices are on the axes of each space group's standard setting. Each crystal was relaxed beforehand in r²SCAN+rVV10 in VASP. The learned potential PET-MAD ranked its faces and endings, and with D3 chose the arrangement, and but for magnetic metals and some other magnets set the film's thinning and inner displacements and each slab's far face, which DFT holds as they are. r²SCAN+rVV10 in our DFT code (PAW, 480 eV, dipole correction) relaxed up to 6 Å on each side of the interface, and the same atoms of each slab alone, for up to three pairs of endings. The values are those of the pair with the highest work of separation less the cost of its two cuts, which is the potential's less what the bare slabs gain in DFT. Band edges are those of the unstrained bulk crystals in HSE06, plus any spin–orbit shift from r²SCAN in VASP, lined up by the atoms' potentials in each slab's middle, and followed to the interface along any field there.", "check_against_measurements": {"summary": "The barriers were compared with published measurements on 249 pairs, whatever face was measured and with a pair's two barriers related by its measured gap, and were 0.45 eV off for electrons and 0.53 for holes (root mean square), with the largest misses on wide gaps. Their differences between two substrates under one metal beat predicting none, though for electrons only narrowly without the gaps of over 5 eV, but those between two metals on one substrate didn't: they were 0.44 eV off against 0.38, though 70% of those measured at 0.2 eV or more had the right sign. The works were compared with those of 62 pairs, mostly from liquid drops on ceramics or glass and then raised by 28% (the median by which the solid metals' calculated surface energies exceed their liquids' measured surface tensions), and were 0.76 J/m² too high on average, most of all on nitrides, SiC and diamond, and their differences were worse than predicting none (1.04 against 0.54 J/m²). The dipole is unchecked. Where two metals' barriers were calculated to differ by 0.65 eV or more, the measured difference was typically a third of that, so a ranking of metals is the calculation's, and may not hold in real contacts. The 25 electron barriers that were calculated at 0.6 eV or less, with 1.5 eV or more for holes, were 0.5 eV too low on average. About a fifth of the library was added after this comparison: most of its magnets, ordered alloys and semimetals, every crystal of over 24 atoms, and those with Pr, Nd or a noble gas. Eleven electron barriers with those metals, seven of them Cr's, were then 0.77 eV off, or 0.43 without Cr on BN, which was 2.2 eV too low. Three more were stopped unfinished.", "properties": {"electron barrier": {"bar": "missed, with an error in a change of substrate of 0.63 eV, against a bar of 0.40 and 1.31 for predicting no change", "least_change_taken_as_resolved": "0.65 eV"}, "hole barrier": {"bar": "missed, with an error in a change of substrate of 0.80 eV, against a bar of 0.40 and 1.71 for predicting no change", "least_change_taken_as_resolved": "0.8 eV"}}, "failed": {"a barrier's change between two metals on one substrate": "an error of 0.44 eV, against a bar of 0.40 and 0.38 for predicting no change", "work of separation": "an error in a change of 1.04 J/m², against a bar of 0.45 and 0.54 for predicting no change"}}, "known_limit": "Against measurements of liquid metals on crystals with a gap, this method's works of separation did worse than predicting no change. They are those of ideal, clean faces, and can be many times the measured ones, above all on diamond, SiC and nitrides.", "warnings": ["The 4f electrons of Nd are held in the core, as for a trivalent atom, by pslibrary's PAW files with an added f projector that was set by agreement with VASP.", "In real NdSe₂, 4f levels can lie inside this gap, which may then be narrower, and neither code has them.", "Nothing tests how far the two crystals would react in time, or whether this interface could be grown. Other faces, endings or oxygen contents can give very different values."], "caution": "Some of these results are doubtful; see the notes after them.", "substrate": {"formula": "NdSe2", "space_group": "P2_1/c", "lattice_lengths_A": [8.487, 4.184, 8.402], "face": "(100)", "cells_in_the_ending": 1, "outer_planes_before_relaxing": "Se₂, Nd₂ at 0.8 Å", "on_the_relaxed_bare_face": "each element's outermost atom lies at a depth of 0.0 Å for Se and 0.9 Å for Nd", "hse06_gap_eV": 0.44, "r2scan_rvv10_gap_without_spin_orbit_coupling_eV": 0.17, "spin_orbit_coupling_included": true, "bare_ionisation_energy_eV": 5.44, "bare_electron_affinity_eV": 4.99}, "film": {"formula": "MgPd", "space_group": "Pm-3m", "lattice_lengths_A": [3.142, 3.142, 3.142], "face": "(100)", "cells_in_the_ending": 1, "outer_planes_before_relaxing": "Pd, Mg at 1.6 Å", "on_the_relaxed_bare_face": "each element's outermost atom lies at a depth of 0.0 Å for Pd and 1.2 Å for Mg", "note": "The lattice lengths are the unstrained crystal's, and the bare levels the strained film's.", "bare_work_function_eV": 4.15}, "fit": "13 cells of MgPd(100) on 4 of NdSe₂(100), with [02-3] along [021], in 140.6 Å² and 248 atoms; the film is strained by +4.9% and +4.5% in the plane and −4.9% along its normal", "values": {"electron_barrier_eV": -0.24, "hole_barrier_eV": 0.68, "work_of_separation_J_per_m2": 1.64, "shortest_distance_across_A": 2.41, "interface_dipole_eV": -0.6}, "standard_errors": {"electron_barrier_eV": 0.24, "hole_barrier_eV": 0.24, "interface_dipole_eV": 0.24}, "definitions": {"electron_barrier_eV": "The substrate's conduction edge less the Fermi level.", "hole_barrier_eV": "The Fermi level less the substrate's valence edge.", "work_of_separation_J_per_m2": "The energy to part the interface into two relaxed slabs, with the film still strained.", "shortest_distance_across_A": "The shortest distance between an atom of the substrate and one of the film.", "interface_dipole_eV": "How far joining raises the film's levels against the substrate's, from where a common vacuum level puts them.", "standard_errors": "Rough allowances for tied endings, a field in a slab, charge in r²SCAN's bands or a semimetal's gap on the k-mesh. They aren't statistical, and leave out the method's own error."}, "search": ["the learned potential PET-MAD, with D3's dispersion, relaxed 32 placings of 2 pairs of endings, and has a work of separation of 1.66 J/m² for this one", "NdSe₂ ends, before relaxing and in one cell of its face, in Se₂, Nd₂ at 0.8 Å", "MgPd ends, before relaxing and in one cell of its face, in Pd, Mg at 1.6 Å", "the potential has no spin, and was given La in place of Nd"], "other_endings": ["in the same DFT with MgPd ending in Mg, Pd at 1.6 Å, which ranks 0.71 J/m² behind: electron barrier −0.04 eV, hole barrier 0.48 eV, dipole −2.10 eV and work of separation 0.93 J/m², with a bare work function of 2.86 eV for MgPd and Mg–Se nearest across (its joined cell's furthest atom, of Se, moved 0.31 Å; less sure, for charge in r²SCAN's own bands and a negative barrier)"], "bonding": "shortest distance across 2.41 Å (Pd–Se, the film's atom first); contacts within 1.17 times their covalent radii and 0.7 Å of both atoms' shortest: Pd–Se 8.5 per nm² at 2.41–2.74 Å, Pd–Nd 3.6 per nm² at 2.97–3.29 Å", "structure": {"cell_A": [[8.368, 8.402, 0.0], [-8.368, 8.402, 0.0], [0.0, 0.0, 50.4]], "symbols": "Se Se Nd Nd Se Se Se Se Nd Nd Se Se Se Se Nd Nd Se Se Se Se Nd Nd Se Se Se Se Nd Nd Se Se Se Se Nd Nd Se Se Se Se Nd Nd Se Se Se Se Nd Nd Se Se Se Se Nd Nd Se Se Se Se Nd Nd Se Se Se Se Nd Nd Se Se Se Se Nd Nd Se Se Se Se Nd Nd Se Se Se Se Nd Nd Se Se Se Se Nd Nd Se Se Se Se Nd Nd Se Se Se Se Nd Nd Se Se Se Se Nd Nd Se Se Se Se Nd Nd Se Se Se Se Nd Nd Se Se Se Se Nd Nd Se Se Se Se Nd Nd Se Se Se Se Nd Nd Se Se Se Se Nd Nd Se Se Mg Pd Mg Pd Mg Pd Mg Pd Mg Pd Mg Pd Mg Pd Mg Pd Mg Pd Mg Pd Mg Pd Mg Pd Mg Pd Mg Pd Mg Pd Mg Pd Mg Pd Mg Pd Mg Pd Mg Pd Mg Pd Mg Pd Mg Pd Mg Pd Mg Pd Mg Pd Mg Pd Mg Pd Mg Pd Mg Pd Mg Pd Mg Pd Mg Pd Mg Pd Mg Pd Mg Pd Mg Pd Mg Pd Mg Pd Mg Pd Mg Pd Mg Pd Mg Pd Mg Pd Mg Pd Mg Pd Mg Pd Mg Pd Mg Pd Mg Pd Mg Pd Mg Pd", "substrate_atoms": 144, "positions_from_the_learned_potential_A": [[5.27, 7.31, 7.32], [-3.18, 11.51, 7.32], [-0.92, 13.64, 8.19], [-1.17, 9.44, 8.19], [-2.85, 13.55, 10.53], [-3.42, 9.35, 10.53], [-1.33, 11.58, 10.56], [-0.76, 15.78, 10.56], [-3.26, 11.5, 12.93], [5.35, 7.3, 12.93], [-1.07, 9.42, 13.72], [-1.02, 13.62, 13.72], [5.26, 7.32, 15.96], [-3.17, 11.52, 15.96], [-0.92, 13.64, 16.75], [-1.17, 9.44, 16.75], [-2.85, 13.57, 19.06], [-3.43, 9.36, 19.06], [-1.34, 11.59, 19.1], [-0.76, 15.79, 19.1], [-3.26, 11.52, 21.41], [5.35, 7.32, 21.41], [-1.07, 9.43, 22.21], [-1.02, 13.64, 22.21], [5.26, 7.33, 24.45], [-3.17, 11.54, 24.45], [-0.92, 13.65, 25.24], [-1.17, 9.45, 25.24], [-2.82, 13.58, 27.66], [-3.44, 9.38, 27.63], [-1.29, 11.59, 27.68], [-0.81, 15.79, 27.63], [-3.26, 11.49, 29.96], [5.34, 7.34, 29.93], [-1.06, 9.41, 30.83], [-0.96, 13.62, 31.01], [1.09, 7.31, 7.32], [1.0, 3.11, 7.32], [3.27, 5.23, 8.19], [-5.36, 9.44, 8.19], [1.33, 5.15, 10.53], [0.76, 0.95, 10.53], [2.86, 3.17, 10.56], [3.42, 7.38, 10.56], [0.92, 3.1, 12.93], [1.17, 7.3, 12.93], [-5.26, 9.42, 13.72], [3.17, 5.22, 13.72], [1.07, 7.32, 15.96], [1.02, 3.12, 15.96], [3.26, 5.23, 16.75], [-5.35, 9.44, 16.75], [1.34, 5.16, 19.06], [0.76, 0.96, 19.06], [2.85, 3.19, 19.1], [3.43, 7.39, 19.1], [0.92, 3.11, 21.41], [1.17, 7.32, 21.41], [-5.26, 9.43, 22.21], [3.17, 5.23, 22.21], [1.07, 7.33, 24.45], [1.02, 3.13, 24.45], [3.26, 5.25, 25.24], [-5.35, 9.45, 25.24], [1.37, 5.16, 27.62], [0.75, 0.98, 27.6], [2.91, 3.18, 27.66], [3.39, 7.39, 27.64], [0.95, 3.1, 29.95], [1.15, 7.28, 29.9], [-5.27, 9.39, 30.89], [3.25, 5.29, 30.87], [1.09, 15.71, 7.32], [1.0, 11.51, 7.32], [-5.1, 5.23, 8.19], [3.01, 9.44, 8.19], [1.33, 13.55, 10.53], [0.76, 9.35, 10.53], [2.86, 11.58, 10.56], [-4.95, 7.38, 10.56], [0.92, 11.5, 12.93], [-7.2, 7.3, 12.93], [3.11, 9.42, 13.72], [3.17, 13.62, 13.72], [1.07, 15.72, 15.96], [1.02, 11.52, 15.96], [-5.11, 5.23, 16.75], [3.02, 9.44, 16.75], [1.34, 13.57, 19.06], [0.76, 9.36, 19.06], [2.85, 11.59, 19.1], [-4.94, 7.39, 19.1], [0.92, 11.52, 21.41], [-7.2, 7.32, 21.41], [3.11, 9.43, 22.21], [-5.2, 5.23, 22.21], [-7.29, 7.33, 24.45], [1.02, 11.54, 24.45], [-5.11, 5.25, 25.24], [3.02, 9.45, 25.24], [1.34, 13.58, 27.61], [0.75, 9.37, 27.61], [2.9, 11.59, 27.64], [-4.98, 7.39, 27.63], [0.96, 11.5, 29.93], [-7.22, 7.31, 29.91], [3.04, 9.41, 30.89], [-5.18, 5.27, 30.74], [-3.1, 7.31, 7.32], [5.19, 11.51, 7.32], [-0.92, 5.23, 8.19], [7.2, 9.44, 8.19], [-2.85, 5.15, 10.53], [4.95, 9.35, 10.53], [-1.33, 3.17, 10.56], [-0.76, 7.38, 10.56], [5.11, 11.5, 12.93], [-3.02, 7.3, 12.93], [7.29, 9.42, 13.72], [-1.02, 5.22, 13.72], [-3.11, 7.32, 15.96], [5.2, 11.52, 15.96], [-0.92, 5.23, 16.75], [7.2, 9.44, 16.75], [-2.85, 5.16, 19.06], [4.94, 9.36, 19.06], [-1.34, 3.19, 19.1], [-0.76, 7.39, 19.1], [5.11, 11.52, 21.41], [-3.02, 7.32, 21.41], [7.29, 9.43, 22.21], [-1.02, 5.23, 22.21], [-3.11, 7.33, 24.45], [5.2, 11.54, 24.45], [-0.92, 5.25, 25.24], [7.2, 9.45, 25.24], [-2.86, 5.18, 27.58], [4.92, 9.4, 27.62], [-1.3, 3.19, 27.62], [-0.8, 7.39, 27.61], [5.13, 11.53, 29.94], [-3.02, 7.31, 29.91], [7.29, 9.44, 30.69], [-1.0, 5.21, 30.6], [1.89, 14.11, 43.08], [-0.04, 15.4, 41.71], [1.9, 14.11, 40.17], [-0.04, 15.4, 38.68], [1.89, 14.11, 37.19], [-0.02, 15.42, 35.72], [1.87, 14.13, 34.17], [-0.18, 15.32, 32.83], [-3.9, 9.59, 43.08], [-5.83, 10.88, 41.71], [-3.9, 9.58, 40.17], [-5.83, 10.87, 38.68], [-3.92, 9.57, 37.18], [-5.84, 10.86, 35.73], [-3.94, 9.56, 34.1], [2.46, 2.5, 32.84], [-7.12, 8.94, 43.08], [-0.68, 1.83, 41.71], [-7.12, 8.94, 40.17], [-0.68, 1.83, 38.68], [-7.1, 8.93, 37.19], [-0.66, 1.79, 35.77], [-7.08, 8.87, 34.11], [-0.73, 1.76, 33.0], [-1.33, 13.46, 43.08], [5.11, 6.35, 41.71], [-1.32, 13.46, 40.17], [5.11, 6.35, 38.68], [-1.33, 13.46, 37.2], [5.04, 6.36, 35.71], [-1.4, 13.49, 34.3], [5.03, 6.17, 32.79], [3.82, 4.41, 43.08], [1.89, 5.71, 41.71], [3.83, 4.41, 40.17], [1.89, 5.7, 38.68], [3.81, 4.41, 37.2], [1.88, 5.73, 35.74], [3.79, 4.35, 34.2], [1.82, 5.6, 32.9], [0.6, 3.77, 43.08], [-1.32, 5.06, 41.71], [0.61, 3.77, 40.17], [-1.33, 5.06, 38.68], [0.61, 3.76, 37.22], [-1.31, 5.09, 35.8], [0.58, 3.72, 34.28], [-1.26, 5.1, 33.01], [-2.61, 3.12, 43.08], [3.83, 12.81, 41.71], [-2.61, 3.12, 40.17], [3.82, 12.81, 38.68], [-2.61, 3.11, 37.21], [3.83, 12.8, 35.76], [-2.58, 3.16, 34.27], [3.88, 12.9, 32.97], [6.4, 8.29, 43.08], [4.47, 9.58, 41.71], [6.4, 8.29, 40.17], [4.47, 9.58, 38.68], [6.39, 8.27, 37.2], [4.47, 9.58, 35.71], [6.34, 8.22, 34.2], [4.62, 9.68, 32.82], [3.18, 7.65, 43.08], [1.25, 8.94, 41.71], [3.18, 7.65, 40.17], [1.25, 8.94, 38.68], [3.17, 7.66, 37.17], [1.28, 8.97, 35.69], [3.14, 7.69, 34.03], [1.11, 9.06, 32.7], [-0.04, 7.0, 43.08], [-1.97, 8.29, 41.71], [-0.03, 7.0, 40.17], [-1.97, 8.29, 38.68], [-0.03, 7.02, 37.21], [-1.99, 8.31, 35.76], [0.0, 7.06, 34.22], [-1.88, 8.37, 32.94], [-3.26, 6.35, 43.08], [-5.19, 7.64, 41.71], [-3.25, 6.35, 40.17], [-5.19, 7.64, 38.68], [-3.27, 6.35, 37.21], [-5.18, 7.62, 35.7], [-3.21, 6.39, 34.24], [-5.09, 7.51, 32.72], [2.54, 10.88, 43.08], [0.61, 12.17, 41.71], [2.54, 10.88, 40.17], [0.61, 12.17, 38.68], [2.55, 10.87, 37.18], [0.64, 12.17, 35.73], [2.54, 10.89, 34.09], [0.45, 12.3, 32.88], [-0.68, 10.23, 43.08], [-2.61, 11.52, 41.71], [-0.68, 10.23, 40.17], [-2.61, 11.52, 38.68], [-0.67, 10.24, 37.21], [-2.64, 11.5, 35.74], [-0.65, 10.27, 34.26], [-2.5, 11.53, 32.88]], "relaxed_positions_A": [[5.27, 7.31, 7.32], [-3.18, 11.51, 7.32], [-0.92, 13.64, 8.19], [-1.17, 9.44, 8.19], [-2.85, 13.55, 10.53], [-3.42, 9.35, 10.53], [-1.33, 11.58, 10.56], [-0.76, 15.78, 10.56], [-3.26, 11.5, 12.93], [5.35, 7.3, 12.93], [-1.07, 9.42, 13.72], [-1.02, 13.62, 13.72], [5.26, 7.32, 15.96], [-3.17, 11.52, 15.96], [-0.92, 13.64, 16.75], [-1.17, 9.44, 16.75], [-2.85, 13.57, 19.06], [-3.43, 9.36, 19.06], [-1.34, 11.59, 19.1], [-0.76, 15.79, 19.1], [-3.26, 11.52, 21.41], [5.35, 7.32, 21.41], [-1.07, 9.43, 22.21], [-1.02, 13.64, 22.21], [5.26, 7.33, 24.45], [-3.17, 11.54, 24.45], [-0.92, 13.65, 25.24], [-1.17, 9.45, 25.24], [-2.83, 13.59, 27.62], [-3.42, 9.39, 27.59], [-1.26, 11.6, 27.65], [-0.82, 15.79, 27.6], [-3.24, 11.5, 29.93], [5.35, 7.35, 29.9], [-1.08, 9.42, 30.7], [-0.92, 13.63, 30.83], [1.09, 7.31, 7.32], [1.0, 3.11, 7.32], [3.27, 5.23, 8.19], [-5.36, 9.44, 8.19], [1.33, 5.15, 10.53], [0.76, 0.95, 10.53], [2.86, 3.17, 10.56], [3.42, 7.38, 10.56], [0.92, 3.1, 12.93], [1.17, 7.3, 12.93], [-5.26, 9.42, 13.72], [3.17, 5.22, 13.72], [1.07, 7.32, 15.96], [1.02, 3.12, 15.96], [3.26, 5.23, 16.75], [-5.35, 9.44, 16.75], [1.34, 5.16, 19.06], [0.76, 0.96, 19.06], [2.85, 3.19, 19.1], [3.43, 7.39, 19.1], [0.92, 3.11, 21.41], [1.17, 7.32, 21.41], [-5.26, 9.43, 22.21], [3.17, 5.23, 22.21], [1.07, 7.33, 24.45], [1.02, 3.13, 24.45], [3.26, 5.25, 25.24], [-5.35, 9.45, 25.24], [1.36, 5.16, 27.59], [0.77, 0.99, 27.57], [2.93, 3.18, 27.64], [3.38, 7.39, 27.61], [0.96, 3.1, 29.93], [1.17, 7.29, 29.89], [-5.26, 9.4, 30.73], [3.27, 5.32, 30.75], [1.09, 15.71, 7.32], [1.0, 11.51, 7.32], [-5.1, 5.23, 8.19], [3.01, 9.44, 8.19], [1.33, 13.55, 10.53], [0.76, 9.35, 10.53], [2.86, 11.58, 10.56], [-4.95, 7.38, 10.56], [0.92, 11.5, 12.93], [-7.2, 7.3, 12.93], [3.11, 9.42, 13.72], [3.17, 13.62, 13.72], [1.07, 15.72, 15.96], [1.02, 11.52, 15.96], [-5.11, 5.23, 16.75], [3.02, 9.44, 16.75], [1.34, 13.57, 19.06], [0.76, 9.36, 19.06], [2.85, 11.59, 19.1], [-4.94, 7.39, 19.1], [0.92, 11.52, 21.41], [-7.2, 7.32, 21.41], [3.11, 9.43, 22.21], [-5.2, 5.23, 22.21], [-7.29, 7.33, 24.45], [1.02, 11.54, 24.45], [-5.11, 5.25, 25.24], [3.02, 9.45, 25.24], [1.35, 13.58, 27.57], [0.76, 9.38, 27.58], [2.94, 11.59, 27.6], [-4.98, 7.4, 27.61], [0.98, 11.51, 29.89], [-7.21, 7.31, 29.87], [3.08, 9.43, 30.71], [-5.17, 5.24, 30.6], [-3.1, 7.31, 7.32], [5.19, 11.51, 7.32], [-0.92, 5.23, 8.19], [7.2, 9.44, 8.19], [-2.85, 5.15, 10.53], [4.95, 9.35, 10.53], [-1.33, 3.17, 10.56], [-0.76, 7.38, 10.56], [5.11, 11.5, 12.93], [-3.02, 7.3, 12.93], [7.29, 9.42, 13.72], [-1.02, 5.22, 13.72], [-3.11, 7.32, 15.96], [5.2, 11.52, 15.96], [-0.92, 5.23, 16.75], [7.2, 9.44, 16.75], [-2.85, 5.16, 19.06], [4.94, 9.36, 19.06], [-1.34, 3.19, 19.1], [-0.76, 7.39, 19.1], [5.11, 11.52, 21.41], [-3.02, 7.32, 21.41], [7.29, 9.43, 22.21], [-1.02, 5.23, 22.21], [-3.11, 7.33, 24.45], [5.2, 11.54, 24.45], [-0.92, 5.25, 25.24], [7.2, 9.45, 25.24], [-2.85, 5.18, 27.55], [4.94, 9.41, 27.58], [-1.28, 3.19, 27.58], [-0.81, 7.39, 27.59], [5.15, 11.53, 29.91], [-3.02, 7.31, 29.89], [7.33, 9.44, 30.58], [-1.0, 5.22, 30.53], [1.87, 14.11, 43.02], [-0.06, 15.4, 41.64], [1.87, 14.11, 40.1], [-0.06, 15.4, 38.62], [1.87, 14.12, 37.15], [-0.09, 15.42, 35.64], [1.82, 14.19, 34.09], [-0.29, 15.31, 32.73], [-3.92, 9.59, 43.02], [-5.85, 10.88, 41.64], [-3.92, 9.59, 40.1], [-5.85, 10.88, 38.62], [-3.93, 9.57, 37.16], [-5.87, 10.82, 35.66], [-3.91, 9.54, 34.11], [2.53, 2.39, 32.77], [-7.14, 8.94, 43.02], [-0.7, 1.83, 41.64], [-7.14, 8.94, 40.1], [-0.7, 1.83, 38.62], [-7.14, 8.93, 37.15], [-0.73, 1.78, 35.68], [-7.16, 8.86, 34.06], [-0.82, 1.71, 32.9], [-1.35, 13.47, 43.02], [5.09, 6.35, 41.64], [-1.34, 13.46, 40.1], [5.09, 6.35, 38.62], [-1.36, 13.47, 37.17], [5.01, 6.32, 35.65], [-1.45, 13.47, 34.21], [4.96, 6.17, 32.73], [3.8, 4.42, 43.02], [1.87, 5.71, 41.64], [3.81, 4.42, 40.1], [1.87, 5.71, 38.62], [3.78, 4.4, 37.16], [1.86, 5.68, 35.65], [3.79, 4.29, 34.15], [1.87, 5.54, 32.8], [0.58, 3.77, 43.02], [-1.35, 5.06, 41.64], [0.59, 3.77, 40.1], [-1.35, 5.06, 38.62], [0.58, 3.75, 37.16], [-1.31, 5.08, 35.69], [0.57, 3.66, 34.15], [-1.24, 5.1, 32.92], [-2.64, 3.12, 43.02], [3.8, 12.82, 41.64], [-2.63, 3.12, 40.1], [3.8, 12.81, 38.62], [-2.63, 3.13, 37.16], [3.8, 12.86, 35.67], [-2.64, 3.18, 34.15], [3.81, 12.98, 32.88], [6.37, 8.29, 43.02], [4.45, 9.59, 41.64], [6.38, 8.29, 40.1], [4.45, 9.58, 38.62], [6.35, 8.28, 37.16], [4.44, 9.6, 35.65], [6.25, 8.21, 34.13], [4.46, 9.65, 32.79], [3.16, 7.65, 43.02], [1.23, 8.94, 41.64], [3.16, 7.65, 40.1], [1.23, 8.94, 38.62], [3.15, 7.65, 37.14], [1.27, 8.97, 35.63], [3.11, 7.64, 34.02], [1.23, 9.09, 32.65], [-0.06, 7.0, 43.02], [-1.99, 8.29, 41.64], [-0.06, 7.0, 40.1], [-1.99, 8.29, 38.62], [-0.04, 7.01, 37.16], [-1.96, 8.32, 35.67], [0.03, 7.05, 34.11], [-1.84, 8.44, 32.84], [-3.28, 6.36, 43.02], [-5.21, 7.65, 41.64], [-3.28, 6.35, 40.1], [-5.21, 7.64, 38.62], [-3.27, 6.36, 37.16], [-5.2, 7.63, 35.64], [-3.19, 6.43, 34.13], [-5.14, 7.63, 32.68], [2.51, 10.88, 43.02], [0.58, 12.17, 41.64], [2.52, 10.88, 40.1], [0.58, 12.17, 38.62], [2.53, 10.89, 37.15], [0.6, 12.22, 35.66], [2.51, 10.97, 34.06], [0.43, 12.34, 32.78], [-0.71, 10.23, 43.02], [-2.63, 11.52, 41.64], [-0.7, 10.23, 40.1], [-2.64, 11.52, 38.62], [-0.68, 10.24, 37.17], [-2.63, 11.48, 35.68], [-0.6, 10.29, 34.19], [-2.54, 11.45, 32.81]], "largest_force_eV_per_A": 0.022}, "notes_on_the_results": {"warnings": ["The Fermi level has reached r²SCAN's own conduction band, whose carriers hold it back, so the barriers are less sure. The edges are read just behind the relaxed atoms.", "A negative barrier's size isn't reliable, since the edges were corrected after the charge had settled, and the k-mesh misses the band's extremum. It means that there is little or no barrier, and that the other is about the gap."]}, "run_times": ["structure search with the learned potential PET-MAD and D3 (248 atoms): 219 s on 16 vCPUs (Intel Xeon).", "r²SCAN+rVV10 potentials and edges of a bulk crystal in our DFT code (12 atoms): 17 s on 16 vCPUs (AMD EPYC).", "HSE06 band edges of a bulk crystal in our DFT code (12 atoms): 132 s on 16 vCPUs (Intel Xeon).", "r²SCAN+rVV10 relaxation of a slab in our DFT code, 6 runs (104 to 248 atoms): 108 to 3,766 s each on 16 vCPUs (Intel Xeon).", "r²SCAN+rVV10 single point of a slab in our DFT code, 3 runs (144 to 248 atoms): 214 to 1,408 s each on 60 vCPUs (AMD EPYC, Intel Xeon).", "r²SCAN+rVV10 single point of a slab in our DFT code, 2 runs (104 atoms): 275 to 294 s each on 16 vCPUs (Intel Xeon)."]}